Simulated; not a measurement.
{"material": "Cmcm Pd₃S(001) on Fm-3m PbTe(110)", "family": "metals on semiconductors and insulators", "design": {"substrate": "PbTe", "film": "Pd3S", "fit": 1}, "method": "One abrupt interface between two stoichiometric slabs in vacuum, at 0 K, with the film strained to the substrate. Indices are on the axes of each space group's standard setting. Each crystal was relaxed beforehand in r²SCAN+rVV10 in VASP. The learned potential PET-MAD ranked its faces and endings, and with D3 chose the arrangement, and but for magnetic metals and some other magnets set the film's thinning and inner displacements and each slab's far face, which DFT holds as they are. r²SCAN+rVV10 in our DFT code (PAW, 480 eV, dipole correction) relaxed up to 6 Å on each side of the interface, and the same atoms of each slab alone, for up to three pairs of endings. The values are those of the pair with the highest work of separation less the cost of its two cuts, which is the potential's less what the bare slabs gain in DFT. Band edges are those of the unstrained bulk crystals in HSE06, plus any spin–orbit shift, lined up by the atoms' potentials in each slab's middle, and followed to the interface along any field there. The spin–orbit shifts of PbTe are HSE06's own, on that build. They're how far the whole zone's edges move, against the mean potential, when the coupling is turned on.", "check_against_measurements": {"summary": "The barriers were compared with published measurements on 249 pairs, whatever face was measured and with a pair's two barriers related by its measured gap, and were 0.45 eV off for electrons and 0.53 for holes (root mean square), with the largest misses on wide gaps. Their differences between two substrates under one metal beat predicting none, though for electrons only narrowly without the gaps of over 5 eV, but those between two metals on one substrate didn't: they were 0.44 eV off against 0.38, though 70% of those measured at 0.2 eV or more had the right sign. The works were compared with those of 62 pairs, mostly from liquid drops on ceramics or glass and then raised by 28% (the median by which the solid metals' calculated surface energies exceed their liquids' measured surface tensions), and were 0.76 J/m² too high on average, most of all on nitrides, SiC and diamond, and their differences were worse than predicting none (1.04 against 0.54 J/m²). The dipole is unchecked. Where two metals' barriers were calculated to differ by 0.65 eV or more, the measured difference was typically a third of that, so a ranking of metals is the calculation's, and may not hold in real contacts. The 25 electron barriers that were calculated at 0.6 eV or less, with 1.5 eV or more for holes, were 0.5 eV too low on average. About a fifth of the library was added after this comparison: most of its magnets, ordered alloys and semimetals, every crystal of over 24 atoms, and those with Pr, Nd or a noble gas. Eleven electron barriers with those metals, seven of them Cr's, were then 0.77 eV off, or 0.43 without Cr on BN, which was 2.2 eV too low. Three more were stopped unfinished.", "properties": {"electron barrier": {"bar": "missed, with an error in a change of substrate of 0.63 eV, against a bar of 0.40 and 1.31 for predicting no change", "least_change_taken_as_resolved": "0.65 eV"}, "hole barrier": {"bar": "missed, with an error in a change of substrate of 0.80 eV, against a bar of 0.40 and 1.71 for predicting no change", "least_change_taken_as_resolved": "0.8 eV"}}, "failed": {"a barrier's change between two metals on one substrate": "an error of 0.44 eV, against a bar of 0.40 and 0.38 for predicting no change", "work of separation": "an error in a change of 1.04 J/m², against a bar of 0.45 and 0.54 for predicting no change"}}, "known_limit": "Against measurements of liquid metals on crystals with a gap, this method's works of separation did worse than predicting no change. They are those of ideal, clean faces, and can be many times the measured ones, above all on diamond, SiC and nitrides. Our DFT code often warns that a k-mesh, which is shifted off Γ, lacks the crystal's symmetry. For 107 bulk crystals with that warning, the HSE06 gaps were within 0.1 eV of VASP's. Its effect on the slabs is untested.", "warnings": ["Nothing tests how far the two crystals would react in time, or whether this interface could be grown. Other faces, endings or oxygen contents can give very different values."], "caution": "Some of these results are doubtful; see the notes after them.", "substrate": {"formula": "PbTe", "space_group": "Fm-3m", "lattice_lengths_A": [6.508, 6.508, 6.508], "face": "(110)", "cells_in_the_ending": 1, "outer_planes_before_relaxing": "PbTe, PbTe at 2.3 Å", "on_the_relaxed_bare_face": "each element's outermost atom lies at a depth of 0.0 Å for Te and 0.2 Å for Pb", "hse06_gap_eV": 0.2, "r2scan_rvv10_gap_without_spin_orbit_coupling_eV": 1.03, "spin_orbit_coupling_included": true, "bare_ionisation_energy_eV": 4.74, "bare_electron_affinity_eV": 4.54}, "film": {"formula": "Pd3S", "space_group": "Cmcm", "lattice_lengths_A": [7.367, 5.358, 6.299], "face": "(001)", "cells_in_the_ending": 1, "outer_planes_before_relaxing": "Pd, Pd₂S at 1.6 Å", "on_the_relaxed_bare_face": "each element's outermost atom lies at a depth of 0.0 Å for Pd and 1.3 Å for S", "note": "The lattice lengths are the unstrained crystal's, and the bare levels the strained film's.", "bare_work_function_eV": 4.36}, "fit": "3 cells of Pd₃S(001) on 2 of PbTe(110), with [1-10] along [1-10], in 59.9 Å² and 88 atoms; the film is strained by +2.0% and −0.8% in the plane and −1.5% along its normal", "values": {"electron_barrier_eV": 0.08, "hole_barrier_eV": 0.12, "work_of_separation_J_per_m2": null, "shortest_distance_across_A": 2.64, "interface_dipole_eV": -0.26}, "standard_errors": {}, "definitions": {"electron_barrier_eV": "The substrate's conduction edge less the Fermi level.", "hole_barrier_eV": "The Fermi level less the substrate's valence edge.", "work_of_separation_J_per_m2": "The energy to part the interface into two relaxed slabs, with the film still strained.", "shortest_distance_across_A": "The shortest distance between an atom of the substrate and one of the film.", "interface_dipole_eV": "How far joining raises the film's levels against the substrate's, from where a common vacuum level puts them."}, "search": ["PbTe ends, before relaxing and in one cell of its face, in PbTe, PbTe at 2.3 Å", "Pd₃S ends, before relaxing and in one cell of its face, in Pd, Pd₂S at 1.6 Å"], "other_endings": null, "bonding": "shortest distance across 2.64 Å (Pd–Te, the film's atom first); contacts within 1.17 times their covalent radii and 0.7 Å of both atoms' shortest: Pd–Te 8.3 per nm² at 2.64–2.88 Å, Pd–Pb 13.4 per nm² at 2.81–3.26 Å", "structure": {"cell_A": [[4.602, 0.0, 0.0], [0.0, 13.016, 0.0], [0.0, 0.0, 48.0]], "symbols": "Pb Te Pb Te Pb Te Pb Te Pb Te Pb Te Pb Te Pb Te Pb Te Pb Te Pb Te Pb Te Pb Te Pb Te Pb Te Pb Te Pb Te Pb Te Pb Te Pb Te Pd Pd S Pd Pd Pd S Pd Pd Pd S Pd Pd Pd S Pd Pd Pd S Pd Pd Pd S Pd Pd Pd S Pd Pd Pd S Pd Pd Pd S Pd Pd Pd S Pd Pd Pd S Pd Pd Pd S Pd", "substrate_atoms": 40, "positions_from_the_learned_potential_A": [[2.3, 3.42, 7.45], [2.3, 6.44, 7.27], [4.6, 13.01, 9.38], [4.6, 3.23, 9.5], [2.3, 3.25, 11.91], [2.3, 6.51, 11.91], [0.0, 6.51, 14.22], [0.0, 3.25, 14.22], [2.3, 3.25, 16.52], [2.3, 0.0, 16.52], [0.0, 0.0, 18.82], [0.0, 3.25, 18.82], [2.3, 3.25, 21.12], [2.3, 6.51, 21.12], [0.0, 0.0, 23.42], [0.0, 3.25, 23.42], [2.26, 3.36, 25.79], [2.3, 13.0, 25.53], [2.04, 0.17, 28.63], [0.14, 3.0, 28.19], [2.3, 9.92, 7.45], [2.3, 12.95, 7.27], [4.6, 6.51, 9.38], [4.6, 9.74, 9.5], [2.3, 9.76, 11.91], [2.3, 13.02, 11.91], [0.0, 13.02, 14.22], [0.0, 9.76, 14.22], [2.3, 9.76, 16.52], [2.3, 6.51, 16.52], [0.0, 6.51, 18.82], [0.0, 9.76, 18.82], [2.3, 9.76, 21.12], [2.3, 13.02, 21.12], [0.0, 6.51, 23.42], [0.0, 9.76, 23.42], [2.23, 9.85, 25.84], [2.29, 6.51, 25.57], [2.92, 6.57, 28.64], [4.54, 9.86, 28.06], [4.03, 1.68, 40.42], [1.8, 0.0, 40.42], [1.64, 2.29, 40.73], [2.55, 3.58, 39.06], [2.66, 1.19, 37.51], [0.26, 2.88, 37.51], [0.44, 0.58, 37.48], [2.52, 3.54, 35.95], [3.92, 1.58, 34.4], [1.72, 12.89, 34.41], [1.55, 2.17, 34.39], [2.49, 3.54, 32.81], [2.54, 1.16, 31.34], [0.21, 2.87, 31.16], [0.26, 0.55, 31.25], [2.38, 3.77, 29.52], [0.97, 10.36, 40.42], [3.34, 8.68, 40.42], [3.17, 10.96, 40.73], [4.09, 12.26, 39.06], [4.19, 9.87, 37.51], [1.79, 11.56, 37.51], [1.97, 9.26, 37.48], [4.06, 12.22, 35.95], [0.86, 10.24, 34.41], [3.27, 8.54, 34.41], [3.08, 10.84, 34.42], [4.05, 12.21, 32.89], [4.15, 9.8, 31.46], [1.85, 11.48, 31.4], [1.94, 9.18, 31.22], [4.34, 11.92, 29.66], [2.5, 6.02, 40.42], [0.27, 4.34, 40.42], [0.1, 6.62, 40.73], [1.02, 7.92, 39.06], [1.13, 5.53, 37.51], [3.33, 7.22, 37.51], [3.51, 4.92, 37.48], [0.99, 7.88, 35.95], [2.39, 5.89, 34.4], [0.18, 4.2, 34.38], [0.02, 6.49, 34.42], [0.99, 7.87, 32.88], [1.09, 5.56, 31.23], [3.28, 7.15, 31.53], [3.5, 4.84, 31.25], [0.67, 7.87, 29.67]], "relaxed_positions_A": [[2.3, 3.42, 7.45], [2.3, 6.44, 7.27], [4.6, 13.01, 9.38], [4.6, 3.23, 9.5], [2.3, 3.25, 11.91], [2.3, 6.51, 11.91], [0.0, 6.51, 14.22], [0.0, 3.25, 14.22], [2.3, 3.25, 16.52], [2.3, 0.0, 16.52], [0.0, 0.0, 18.82], [0.0, 3.25, 18.82], [2.3, 3.25, 21.12], [2.3, 6.51, 21.12], [0.0, 0.0, 23.42], [0.0, 3.25, 23.42], [2.28, 3.34, 25.7], [2.32, 12.99, 25.56], [1.92, 0.17, 28.58], [0.17, 2.95, 28.21], [2.3, 9.92, 7.45], [2.3, 12.95, 7.27], [4.6, 6.51, 9.38], [4.6, 9.74, 9.5], [2.3, 9.76, 11.91], [2.3, 13.02, 11.91], [0.0, 13.02, 14.22], [0.0, 9.76, 14.22], [2.3, 9.76, 16.52], [2.3, 6.51, 16.52], [0.0, 6.51, 18.82], [0.0, 9.76, 18.82], [2.3, 9.76, 21.12], [2.3, 13.02, 21.12], [0.0, 6.51, 23.42], [0.0, 9.76, 23.42], [2.26, 9.83, 25.77], [2.29, 6.49, 25.64], [3.04, 6.59, 28.61], [4.56, 9.91, 28.06], [4.03, 1.68, 40.42], [1.8, 0.0, 40.41], [1.63, 2.29, 40.72], [2.55, 3.58, 39.05], [2.65, 1.19, 37.51], [0.25, 2.88, 37.5], [0.43, 0.59, 37.47], [2.52, 3.54, 35.95], [3.88, 1.54, 34.38], [1.69, 12.85, 34.39], [1.53, 2.17, 34.39], [2.48, 3.51, 32.79], [2.58, 1.16, 31.28], [0.21, 2.9, 31.09], [0.28, 0.56, 31.29], [2.42, 3.8, 29.47], [0.96, 10.36, 40.42], [3.33, 8.68, 40.41], [3.16, 10.96, 40.72], [4.08, 12.26, 39.05], [4.19, 9.87, 37.51], [1.79, 11.56, 37.5], [1.97, 9.26, 37.47], [4.05, 12.22, 35.95], [0.82, 10.2, 34.38], [3.23, 8.51, 34.39], [3.06, 10.83, 34.43], [4.02, 12.19, 32.88], [4.16, 9.82, 31.42], [1.8, 11.51, 31.37], [1.93, 9.2, 31.25], [4.24, 11.98, 29.68], [2.49, 6.02, 40.42], [0.26, 4.34, 40.41], [0.1, 6.63, 40.72], [1.01, 7.92, 39.05], [1.12, 5.53, 37.51], [3.32, 7.22, 37.5], [3.5, 4.92, 37.47], [0.98, 7.88, 35.95], [2.37, 5.86, 34.39], [0.15, 4.16, 34.35], [0.02, 6.48, 34.41], [0.97, 7.85, 32.86], [1.09, 5.56, 31.2], [3.28, 7.19, 31.46], [3.47, 4.86, 31.25], [0.75, 7.9, 29.65]], "largest_force_eV_per_A": 0.023}, "notes_on_the_results": {"warnings": ["Spin–orbit coupling may close or invert PbTe's gap, so its edges may be out by a few tenths of an eV.", "The joined cell has rearranged, moving an atom of Pb in PbTe by 2.7 Å, and another search could end elsewhere.", "The comparison with measurements had no search of the whole zone, and took every spin–orbit shift from r²SCAN, so it doesn't test how the edges of PbTe are found here."], "why_null": "Values of work_of_separation_J_per_m2 and other_endings that aren't known to be sound are left out."}, "run_times": ["structure search with the learned potential PET-MAD and D3 (88 atoms): 124 s on 16 vCPUs (AMD EPYC).", "r²SCAN+rVV10 potentials and edges of a bulk crystal in our DFT code (2 atoms): 8 s on 16 vCPUs (Intel Xeon).", "HSE06 band edges of a bulk crystal in our DFT code (2 atoms): 7 s on 16 vCPUs (AMD EPYC).", "r²SCAN+rVV10 relaxation of a slab in our DFT code, 5 runs (40 to 88 atoms): 55 to 545 s each on 16 vCPUs (AMD EPYC, Intel Xeon).", "r²SCAN+rVV10 single point of a slab in our DFT code, 5 runs (40 to 88 atoms): 92 to 479 s each on 16 vCPUs (AMD EPYC, Intel Xeon).", "HSE06 band edges of PbTe, at listed points and over the zone, in our DFT code (2 atoms): 8 s on 16 vCPUs (AMD EPYC).", "HSE06 band edges of PbTe over the zone, without and with spin–orbit coupling, each started from r²SCAN, in our DFT code (2 atoms): 23 s on 16 vCPUs (Intel Xeon)."]}